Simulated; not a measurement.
{"series": "Adsorption of NH2 on monoclinic HfO₂(001)", "what_changes": "how the surface is ended", "about": "These values are gathered from the members' own records, and the series may have further members that aren't given here. A pair of members is compared in the methods that have both. The methods disagree on it if two put it in opposite orders, each by more than any stated margin, and it's otherwise too close to tell if one is within that margin. Signs are counted likewise. A percentage is null where the mean size is within the margin. Agreement between methods doesn't show that they're right.", "quantities": [{"quantity": "adsorption energy, in eV", "methods_and_checks": ["Plane-wave PAW DFT, with one adsorbate in a periodic slab's cell. A learned potential proposed the poses, r²SCAN+rVV10 relaxed the best, and the other functionals took its lowest structure, which they relaxed again on metals and left as it was elsewhere, so another form may be lower in them. Each value is for the lowest structure found in which the adsorbate stays whole, counted from the clean slab and the free adsorbate, and is negative for binding. A member that reacted in every start, or in effect in its lowest structure, is missing. Reactions weren't searched for and no barrier was calculated, so a member with no remark on a lower product may be only metastable too. Members can also differ in their cell, as each one's coverage shows, and unlike surfaces in their slab's thickness and in how fully they're ended."], "members": [{"member": "bare monoclinic HfO₂(001)", "note": "0.9 per nm²; N bonded to the surface's Hf at 2.31 Å; counted from a metastable form of the clean slab; its class is unchecked against measurements", "r²SCAN+rVV10": -1.8, "rev-vdW-DF2": -1.83, "RPBE-D3": -1.55, "HSE06-D3": -1.63, "ωB97M-V": -1.52}, {"member": "fluorinated monoclinic HfO₂(001), with 7.6 bridging F per nm²", "note": "0.9 per nm²; N bonded to the surface's Hf at 2.31 Å, hydrogen-bonded; counted from a metastable form of the clean slab; its class is unchecked against measurements", "r²SCAN+rVV10": -1.37, "rev-vdW-DF2": -1.26, "RPBE-D3": -1.1, "HSE06-D3": -1.28, "ωB97M-V": -1.34}, {"member": "aminated monoclinic HfO₂(001), with 3.8 bridging NH₂ and 3.8 bridging OH per nm²", "note": "0.9 per nm²; N bonded to the surface's Hf at 2.25 Å; counted from a metastable form of the clean slab; its class is unchecked against measurements", "r²SCAN+rVV10": -1.07, "rev-vdW-DF2": -1.14, "RPBE-D3": -0.97, "HSE06-D3": -0.89, "ωB97M-V": -0.85}, {"member": "hydroxylated monoclinic HfO₂(001), with 7.6 bridging OH per nm²", "note": "0.9 per nm²; N bonded to the surface's Hf at 2.30 Å; its class is unchecked against measurements", "r²SCAN+rVV10": -1.04, "rev-vdW-DF2": -1.03, "RPBE-D3": -0.87, "HSE06-D3": -0.9, "ωB97M-V": -0.91}], "agreement": {"margin": 0.05, "all methods": {"on_each_member's_sign": {"agree": 4, "disagree": 0}, "on_each_pair's_order": {"agree": 5, "disagree": 1}}, "rev-vdW-DF2 against r²SCAN+rVV10": {"on_each_member's_sign": {"agree": 4, "disagree": 0}, "on_each_pair's_order": {"agree": 5, "disagree": 0, "too_close_to_tell": 1}, "mean_difference": 0.005, "mean_absolute_difference_as_percent_of_the_mean_size": 4.2, "mean_absolute_difference_in_changes_between_members_as_percent_of_their_mean_size": 22.5}, "RPBE-D3 against r²SCAN+rVV10": {"on_each_member's_sign": {"agree": 4, "disagree": 0}, "on_each_pair's_order": {"agree": 5, "disagree": 0, "too_close_to_tell": 1}, "mean_difference": 0.198, "mean_absolute_difference_as_percent_of_the_mean_size": 15.0, "mean_absolute_difference_in_changes_between_members_as_percent_of_their_mean_size": 22.9}, "HSE06-D3 against r²SCAN+rVV10": {"on_each_member's_sign": {"agree": 4, "disagree": 0}, "on_each_pair's_order": {"agree": 5, "disagree": 0, "too_close_to_tell": 1}, "mean_difference": 0.145, "mean_absolute_difference_as_percent_of_the_mean_size": 11.0, "mean_absolute_difference_in_changes_between_members_as_percent_of_their_mean_size": 11.6}, "ωB97M-V against r²SCAN+rVV10": {"on_each_member's_sign": {"agree": 4, "disagree": 0}, "on_each_pair's_order": {"agree": 5, "disagree": 0, "too_close_to_tell": 1}, "mean_difference": 0.165, "mean_absolute_difference_as_percent_of_the_mean_size": 12.5, "mean_absolute_difference_in_changes_between_members_as_percent_of_their_mean_size": 32.6}}}]}